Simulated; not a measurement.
{"property": "nucleation of a metal on a surface: a small cluster, flat against heaped", "metal": "Ta", "atoms": 5, "substrate": "bare α-Al₂O₃(0001)", "series": ["Ta clusters on bare α-Al₂O₃(0001), by the number of atoms", "Clusters of 5 atoms on bare α-Al₂O₃(0001), by the metal", "Clusters of 5 Ta atoms, by the substrate"], "slab": "The slab was cut from the bulk crystal, with 4 Al–O₃–Al layers, of which the lowest is held. Its back is bare and relaxed. Its cell has 140 atoms.", "method": "Plane-wave PAW DFT, with a dipole correction, a 2×2 k-mesh and 0.03 eV of Gaussian smearing, from which the energies are extrapolated to none. r²SCAN+rVV10 (cutoff 570 eV) chose the structures. PBEsol (510 eV) and rev-vdW-DF2 (510 eV) relaxed those again wherever they give a value, with no wider search. All are on r²SCAN+rVV10's lattice. In the DFT code each final energy had a search for lower electronic states with collinear spins, which doesn't try every magnetic order. There is no spin–orbit, zero-point or thermal term, and no vibrations were calculated. The free atom is in each method's lowest state, which needn't be the real atom's.", "search": "The learned potentials PET-MAD-S v1.6.0 and PET-OMat-S v1.0.0 (with D3) and a third one relaxed 510 random, grown and altered starts, and any that split or came within 4.3 Å of its periodic image was dropped. r²SCAN+rVV10 at 450 eV on a 1×1 k-mesh shifted off Γ began to relax 19 of their low structures, and went on with 5, of which 3 had the full settings. A potential also chose some of the relaxations' steps, but every structure here ends on DFT's own forces (at most 0.06 eV/Å, or 0.08 in the other relaxed methods).", "definitions": "A cluster is heaped if an atom sits on top of others, or stands over 1.2 Å above one and clearly further from the slab, so an upright one counts. Any other is called flat, and can be tilted, puckered or even three-dimensional. Either may be a saddle. One under which a bond of the slab has parted counts apart, as reacted. Reactions, alloying and defects weren't searched for. But for their difference, the energies are of the lower of flat and heaped, and a positive binding is a gain.", "known_errors": "This method missed our own marks against measurements. In r²SCAN+rVV10, dimers' binding on metals had a median error of 47% (0.09 eV; always guessing the measured median gives 34%), too strong in 6 of 14, with the right sign in 10 of 11 changes over 0.1 eV. Lone atoms' binding, nearly all on metals, had a median error of 26% (0.53 eV; always guessing the measured median gives 15%), too strong in 21 of 26, with the right sign in 48 of 62 changes over 0.1 eV. Whether the flat cluster of six is the lower gave the observed wetting in 50 of 59 pairs, and wrongly said 'wets' in 9 and 'does not wet' in 0, while guessing that metals alone are wetted gets 50. No nitride, silica or passivated face was among these. A search of twice the effort from another seed, on 25 random pairs of this sort, ended over 0.1 eV lower for 8 of 129 structures and as much higher for 1 (by at most 1.2 eV, or 11% of that one's binding against free atoms). It found 6 forms that the first hadn't, and missed 3. With a denser mesh (and a metal one layer thicker) or a wider sheet, the binding per atom of 12 clusters of four against free atoms moved by at most 0.09 eV (2%). Heaped less flat moved by at most 0.11 eV (10% of its mean size), but for one case whose new search missed the lowest heap, by 2.0 eV.", "note": "Its flat form's atoms differ in height by 1.8 Å, so that form isn't a level layer.", "energies_eV": {"heaped less flat, for the whole cluster (positive if flat is lower)": {"r²SCAN+rVV10": 0.02, "PBEsol": -0.27, "rev-vdW-DF2": -0.26}, "binding per atom, against lone adatoms": {"r²SCAN+rVV10": 2.07, "PBEsol": 2.45, "rev-vdW-DF2": 2.25}, "binding of the last atom, against a lone adatom": {"r²SCAN+rVV10": 2.71, "PBEsol": 3.37, "rev-vdW-DF2": 3.08}, "energy per atom over the bulk metal": {"r²SCAN+rVV10": 2.43, "PBEsol": 2.42, "rev-vdW-DF2": 2.26}, "binding per atom, against free atoms": {"r²SCAN+rVV10": 5.87, "PBEsol": 6.51, "rev-vdW-DF2": 6.0}, "binding against two clusters, of 3 and 2 atoms": {"r²SCAN+rVV10": 3.83, "PBEsol": 4.39, "rev-vdW-DF2": 4.16}}, "agreement_on_the_sign": {"heaped less flat, for the whole cluster (positive if flat is lower)": "too close to tell, as a value is within 0.05 eV of zero", "binding per atom, against lone adatoms": "all 3 methods agree"}, "structures_in_r²SCAN+rVV10": {"surface_cell_ang": [[12.58, 0.0], [-6.29, 10.89]], "flat": {"shape": "three-dimensional", "raised_atoms": 0, "distances_between_neighbours_ang": [2.46, 2.57, 2.61, 2.68, 2.72, 2.75, 2.76, 3.25], "each_atom's_nearest_in_the_slab_ang": ["O 2.15, O 2.21, O 2.25", "O 2.12", "Al 2.77", "O 2.16, O 2.23, O 2.47", "Al 2.82"], "heights_over_the_clean_slab's_highest_atom_but_H_ang": [1.45, 1.81, 3.06, 1.57, 3.26], "largest_move_of_a_slab_atom_but_H_ang": 0.64, "atoms'_Hirshfeld_moments_muB": [0.8, -0.5, -0.4, -1.1, -0.2], "moment_of_the_cell_muB": -1.0, "highest_filled_and_lowest_empty_level_on_the_mesh_from_the_vacuum_eV": [-3.64, -3.04], "binding_within_the_cluster_lifted_off_and_frozen_eV": 19.08, "binding_of_that_frozen_cluster_to_the_slab_eV": 10.28, "distance_to_its_periodic_image_ang": 8.6, "atoms_from_its_middle_ang": ["Ta -1.42 1.38 -0.78", "Ta 0.01 -1.52 -0.42", "Ta 0.66 0.87 0.83", "Ta 2.44 -0.24 -0.66", "Ta -1.69 -0.49 1.03"], "nearest_slab_atoms_ang": ["O -0.89 -1.67 -2.33", "O -0.21 0.97 -2.51", "O 1.75 -1.12 -2.52", "O -2.65 0.49 -2.38", "O 2.58 1.26 -2.30", "O -1.83 2.89 -2.40", "O 4.23 -0.66 -2.31", "Al 1.07 2.02 -1.67", "Al 2.09 -2.79 -1.73", "Al -2.52 -1.14 -1.58", "Al -1.58 1.44 -3.74", "O 0.76 -3.73 -2.36", "Al 2.88 -0.16 -3.68", "Al -3.39 3.49 -1.83", "Al 0.20 -0.61 -3.36"]}, "heaped": {"shape": "three-dimensional", "raised_atoms": 1, "distances_between_neighbours_ang": [2.43, 2.5, 2.54, 2.63, 2.64, 2.65, 2.71, 2.77, 2.91], "each_atom's_nearest_in_the_slab_ang": ["Al 4.41", "Al 2.78", "O 2.19", "O 2.12", "O 2.12"], "heights_over_the_clean_slab's_highest_atom_but_H_ang": [4.02, 3.22, 1.85, 1.74, 1.86], "largest_move_of_a_slab_atom_but_H_ang": 0.52, "bader_charge_e": 0.85, "atoms'_Hirshfeld_moments_muB": [-0.3, 1.1, -0.2, 0.2, 0.0], "moment_of_the_cell_muB": 1.0, "highest_filled_and_lowest_empty_level_on_the_mesh_from_the_vacuum_eV": [-3.74, -2.83], "binding_within_the_cluster_lifted_off_and_frozen_eV": 21.73, "binding_of_that_frozen_cluster_to_the_slab_eV": 7.6, "distance_to_its_periodic_image_ang": 9.0, "atoms_from_its_middle_ang": ["Ta 0.36 0.12 1.48", "Ta -1.87 -0.41 0.68", "Ta -0.41 1.43 -0.69", "Ta 0.06 -1.44 -0.80", "Ta 1.86 0.30 -0.67"], "nearest_slab_atoms_ang": ["O -0.58 -0.97 -2.76", "O 2.11 -0.29 -2.70", "O 0.23 1.70 -2.76", "O 1.09 -2.90 -2.62", "O -2.29 1.26 -2.67", "Al 2.49 -1.99 -2.03", "Al 1.56 2.80 -2.07", "Al -2.18 -0.39 -2.09", "O 3.03 2.13 -2.70", "O -1.44 -3.36 -2.66", "O -1.39 3.67 -2.62", "Al 0.60 0.15 -3.66", "Al -0.30 -2.45 -3.92"]}}, "lone_adatom": {"binding_against_the_free_atom_eV": {"r²SCAN+rVV10": 3.8, "PBEsol": 4.06, "rev-vdW-DF2": 3.75}, "in_r²SCAN+rVV10": {"each_atom's_nearest_in_the_slab_ang": ["O 2.08, O 2.15, O 2.15"], "heights_over_the_clean_slab's_highest_atom_but_H_ang": [1.36], "largest_move_of_a_slab_atom_but_H_ang": 0.6, "bader_charge_e": 0.73, "atoms'_Hirshfeld_moments_muB": [1.3], "moment_of_the_cell_muB": 1.0, "highest_filled_and_lowest_empty_level_on_the_mesh_from_the_vacuum_eV": [-4.2, -3.07]}}, "free_atom's_unpaired_electrons": {"r²SCAN+rVV10": 3.0, "PBEsol": 3.0, "rev-vdW-DF2": 3.0, "HSE06+D3(BJ)": 3.0}, "bulk_metal_cohesive_energy_eV": {"r²SCAN+rVV10": 8.3, "PBEsol": 8.93, "rev-vdW-DF2": 8.26}, "clean_slab_in_r²SCAN+rVV10": {"band_edges_from_the_vacuum_on_a_3x3_mesh_through_Gamma_eV": [-6.64, -1.28]}, "other_runs": "Those of the lone adatom, the clean slab and the other references are in this pair's record of two atoms, and each smaller cluster's in its own.", "run_times": ["relaxations with a learned potential, and not DFT, 5 runs (145 atoms): 1 to 30 s each on one shared H100.", "search for a cluster's structures on the learned potential PET-MAD-S v1.6.0 (145 atoms): 948 s on 8 vCPUs (AMD EPYC).", "search for a cluster's structures on the learned potential PET-OMat-S v1.0.0 (145 atoms): 1,425 s on 8 vCPUs (AMD EPYC).", "r²SCAN+rVV10 points of a first look at a cluster, in the DFT code, 15 runs (145 atoms): 261 to 625 s each on 8 vCPUs (AMD EPYC).", "r²SCAN+rVV10 points of a first look at a cluster (first steps chosen on PET-MAD-S v1.6.0, corrected to them), in the DFT code, 2 runs (145 atoms): 430 to 577 s each on 8 vCPUs (AMD EPYC).", "r²SCAN+rVV10 points of a first look at a cluster (first steps chosen on PET-OMat-S v1.0.0, corrected to them), in the DFT code, 2 runs (145 atoms): 318 to 503 s each on 8 vCPUs (AMD EPYC).", "r²SCAN+rVV10 points that relax a cluster, in the DFT code, 4 runs (145 atoms): 299 to 708 s each on 8 vCPUs (AMD EPYC).", "r²SCAN+rVV10 points that relax a cluster (first steps chosen on PET-OMat-S v1.0.0, corrected to them), in the DFT code (145 atoms): 224 s on 8 vCPUs (AMD EPYC).", "r²SCAN+rVV10 points that relax a cluster, with the search for lower states, in the DFT code, 2 runs (145 atoms): 913 to 1,362 s each on 16 vCPUs (AMD EPYC).", "r²SCAN+rVV10 points that relax a cluster, with the search for lower states (first steps chosen on PET-OMat-S v1.0.0, corrected to them), in the DFT code (145 atoms): 557 s on 16 vCPUs (AMD EPYC).", "PBEsol points that relax a cluster, with the search for lower states, in the DFT code, 2 runs (145 atoms): 629 to 975 s each on 16 vCPUs (AMD EPYC).", "rev-vdW-DF2 points that relax a cluster, with the search for lower states, in the DFT code (145 atoms): 2,857 s on 16 vCPUs (Intel Xeon).", "r²SCAN+rVV10 single points of a cluster lifted off its slab, with the search for lower states, in the DFT code, 2 runs (5 atoms): 185 to 561 s each on 8 vCPUs (AMD EPYC).", "PBEsol points that relax a cluster, with the search for lower states (first steps chosen on PET-OMat-S v1.0.0, corrected to them), in the DFT code (145 atoms): 385 s on 16 vCPUs (AMD EPYC).", "rev-vdW-DF2 points that relax a cluster, with the search for lower states (first steps chosen on PET-OMat-S v1.0.0, corrected to them), in the DFT code (145 atoms): 295 s on 16 vCPUs (Intel Xeon)."]}